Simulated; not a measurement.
{"series": "Ordered monolayers: R–SO₃H → RSO₃* + ½ H₂; bare Ir(111); 5.24 molecules per nm²", "what_changes": "the tail", "about": "These values are gathered from the members' own records, and the series may have further members that aren't given here. A pair of members is compared in the methods that have both. The methods disagree on it if two put it in opposite orders, each by more than any stated margin, and it's otherwise too close to tell if one is within that margin. Signs are counted likewise. A percentage is null where the mean size is within the margin. Agreement between methods doesn't show that they're right.", "quantities": [{"quantity": "the energy of the equation, per molecule, in eV"}, {"quantity": "the change of work function, in eV", "methods_and_checks": ["Plane-wave PAW DFT in VASP 6.6.1, at 0 K with no vibrations. rev-vdW-DF2 relaxed the structures, and r²SCAN+rVV10, optB88-vdW and BEEF-vdW are single points on those. These calculations missed our marks against measured monolayers, as their changes of work function are off by 69 to 87%, mostly too negative, and their energies are unchecked. A second, harder search of 55 random layers found a packing over 0.1 eV lower for 3 of them, by up to 0.3 eV (16%). It moved their changes of work function, which depend strongly on the packing, by about 0.14 eV (12%) on average, and by up to 1.6 eV."], "members": [{"member": "R = butyl", "r²SCAN+rVV10": -3.64, "optB88-vdW": -3.58, "BEEF-vdW": -3.44}, {"member": "R = phenyl", "r²SCAN+rVV10": -3.59, "optB88-vdW": -3.48, "BEEF-vdW": -3.35}, {"member": "R = octyl", "r²SCAN+rVV10": -3.56, "optB88-vdW": -3.51, "BEEF-vdW": -3.37}, {"member": "R = dodecyl", "r²SCAN+rVV10": -3.49, "optB88-vdW": -3.43, "BEEF-vdW": -3.28}, {"member": "R = octadecyl", "r²SCAN+rVV10": -3.48, "optB88-vdW": -3.42, "BEEF-vdW": -3.28}], "agreement": {"margin": 0.3, "all methods": {"on_each_member's_sign": {"agree": 5, "disagree": 0}, "on_each_pair's_order": {"agree": 0, "disagree": 0, "too_close_to_tell": 10}}}}]}